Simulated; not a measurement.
{"property": "segregation of a dopant, solute or vacancy to a planar fault", "host": "W", "host_structure": "bcc", "fault": "coherent twin boundary on (1 1 2)", "guest": "Ag on a site of W", "series": ["Guests on sites of W at the coherent twin boundary on (1 1 2) in bcc W"], "definition": "A segregation energy is that of the cell with the guest at a site, less that with it at the reference, 9.1 Å from the fault's middle. A negative one means that the fault binds the guest. The crystal is mirrored across the boundary.", "method": "r²SCAN, with plane waves and PAW, in a fixed periodic cell of 168 sites, in which the faults lie 18 Å apart and the guest 9.0 Å from its images. The learned potential PET-MAD, which knows no charge, relaxed 15 starts, with the guest or its neighbours pushed off each site. r²SCAN relaxed every atom, from each ideal site, keeping each start's symmetry, with each grain's centre held sideways, and also the joint centre of the two twin planes. The plane waves faded out smoothly about a cutoff of 420 eV, with Gaussian smearing of 0.2 eV, and energies are taken to zero width. It was relaxed on 4×4×1 k-points, and its energy is on 7×7×2. The DFT code's search for lower electronic states ran on each final structure, on the coarser mesh, and included magnetic ones. PBEsol and RPBE repeated the main sites as single points on r²SCAN's structures, at 330 and 330 eV. The structures were scaled by 0.995 for PBEsol and 1.009 for RPBE, which brings the pure host to that functional's own volume. There is no spin–orbit coupling, and no vibration or temperature. Neighbours are listed out to 3.35 Å, or to 1.22 times the nearest one's distance if that is more.", "known_errors": "These segregation energies haven't been checked against measurements. Wider or longer cells, or denser k-meshes, moved the energies of ten substitutional solutes in nonmagnetic elemental metals by 0.005 eV (5%) on average, and at most by 0.02. Larger cells weren't tried in compounds. A search with three times the starts and no symmetry changed one of 13 cases drawn at random, none of them an interstitial, by over 0.01 eV. That was Ni in TiN, by 0.06, which can leave its site in several directions. A metal's expansion is an estimate, corrected by the finer mesh's stress and a guessed stiffness, and can differ by 0.05 Å from its relaxed structure's.", "segregation_energy_on_the_site_nearest_the_fault's_middle_eV": {"r2SCAN": -0.282, "PBEsol": -0.245, "RPBE": -0.238}, "agreement": "The methods agree on the sign. They span 0.044, or 17% of their mean size.", "lowest_site_near_the_fault": {"height_ang": -1.37, "segregation_energy_eV": {"r2SCAN": -0.621, "PBEsol": -0.551, "RPBE": -0.544}}, "sites": [{"height_ang": 0.0, "segregation_energy_eV": {"r2SCAN": -0.282, "PBEsol": -0.245, "RPBE": -0.238}, "r2SCAN": {"without_the_guest": {"neighbours_ang": "2 W at 2.744, 6 W at 2.787, 4 W at 3.190, 2 W at 3.215", "bader_charge_e": 0.02}, "neighbours_ang": "1 W at 2.772, 2 W at 2.796, 4 W at 2.835, 1 W at 2.878, 4 W at 3.118, 2 W at 3.247", "move_off_the_site_ang": 0.08, "bader_charge_e": -0.51, "segregation_on_the_coarser_mesh_eV": -0.291}}, {"height_ang": -1.37, "segregation_energy_eV": {"r2SCAN": -0.621, "PBEsol": -0.551, "RPBE": -0.544}, "r2SCAN": {"without_the_guest": {"neighbours_ang": "1 W at 2.721, 2 W at 2.729, 3 W at 2.743, 2 W at 2.788, 1 W at 3.154, 2 W at 3.161, 2 W at 3.190", "bader_charge_e": -0.02}, "neighbours_ang": "1 W at 2.714, 2 W at 2.758, 2 W at 2.783, 1 W at 2.809, 2 W at 2.839, 1 W at 3.109, 2 W at 3.140, 2 W at 3.153", "move_off_the_site_ang": 0.03, "bader_charge_e": -0.54, "segregation_on_the_coarser_mesh_eV": -0.642}}, {"height_ang": -2.63, "segregation_energy_eV": {"r2SCAN": -0.079}, "r2SCAN": {"without_the_guest": {"neighbours_ang": "2 W at 2.729, 3 W at 2.743, 2 W at 2.752, 1 W at 2.785, 4 W at 3.163, 1 W at 3.172, 1 W at 3.215", "bader_charge_e": 0.0}, "neighbours_ang": "1 W at 2.769, 2 W at 2.777, 2 W at 2.793, 2 W at 2.801, 1 W at 2.810, 2 W at 3.102, 3 W at 3.153, 1 W at 3.223", "move_off_the_site_ang": 0.03, "bader_charge_e": -0.51, "segregation_on_the_coarser_mesh_eV": -0.104}}, {"height_ang": -7.81, "segregation_energy_eV": {"r2SCAN": 0.018}, "r2SCAN": {"without_the_guest": {"neighbours_ang": "7 W at 2.745, 1 W at 2.749, 6 W at 3.170", "bader_charge_e": 0.0}, "neighbours_ang": "7 W at 2.789, 1 W at 2.793, 6 W at 3.140", "move_off_the_site_ang": 0.0, "bader_charge_e": -0.51, "segregation_on_the_coarser_mesh_eV": 0.019}}, {"height_ang": -9.11, "role": "the reference", "stands_at_eV": 0.0, "r2SCAN": {"without_the_guest": {"neighbours_ang": "8 W at 2.745, 6 W at 3.169", "bader_charge_e": 0.0}, "neighbours_ang": "8 W at 2.790, 6 W at 3.139", "move_off_the_site_ang": 0.0, "bader_charge_e": -0.5}}], "relaxation_volume_at_the_reference_from_the_cell's_pressure_r2SCAN_ang3": 1.0, "clean_fault_r2SCAN": {"energy_mJ_per_m2": 827, "expansion_along_the_normal_ang": 0.09, "volume_for_each_site_ang3": 16.0}, "perfect_crystal_r2SCAN": {"space_group": "Im-3m (229)", "unstrained_cell_to_which_the_indices_refer": {"a_ang": 3.169, "b_ang": 3.169, "c_ang": 3.169, "alpha": 90.0, "beta": 90.0, "gamma": 90.0}, "bulk_modulus_at_fixed_shape_and_sites_GPa": 319}, "structures_r2SCAN": {"about": "The atoms are those nearest the guest, in Å from it, with z along the fault's normal.", "cell_ang": [[0.0, -8.963, 0.0], [8.233, 4.482, 0.0], [0.0, 0.0, 36.425]], "at_a_height_of_0.0_ang": ["Ag 0.000 0.000 0.000", "W -2.772 0.000 0.000", "W -0.815 0.000 -2.675", "W -0.815 0.000 2.675", "W 1.034 -2.257 -1.369", "W 1.034 -2.257 1.369", "W 1.034 2.257 -1.369", "W 1.034 2.257 1.369", "W 2.878 0.000 0.000", "W -1.716 2.223 -1.354", "W -1.716 2.223 1.354", "W -1.716 -2.223 -1.354", "W -1.716 -2.223 1.354", "W 1.909 0.000 -2.626", "W 1.909 0.000 2.626", "W -3.569 0.000 -2.632", "W -3.569 0.000 2.632", "W 0.087 4.482 0.000", "W 0.101 -2.243 -3.943", "W 0.101 -2.243 3.943", "W 0.101 2.243 -3.943", "W 0.101 2.243 3.943", "W 3.760 -2.236 -1.377", "W 3.760 -2.236 1.377", "W 3.760 2.236 -1.377", "W 3.760 2.236 1.377"], "at_the_reference": ["Ag 0.000 0.000 0.000", "W 2.789 0.000 -0.001", "W -2.789 0.000 0.001", "W -0.930 2.279 1.314", "W 0.930 2.279 -1.314", "W -0.930 -2.279 1.314", "W 0.930 -2.279 -1.314", "W -0.928 0.000 -2.633", "W 0.928 0.000 2.633", "W -1.808 0.000 2.566", "W -1.813 2.218 -1.283", "W 1.813 2.218 1.283", "W 1.808 0.000 -2.566", "W -1.813 -2.218 -1.283", "W 1.813 -2.218 1.283", "W -3.657 -2.240 1.300", "W 3.657 2.240 -1.300", "W -3.657 2.240 1.300", "W 3.657 -2.240 -1.300", "W 0.000 -4.482 0.000", "W 3.667 0.000 2.592", "W -3.667 0.000 -2.592", "W 0.006 2.242 3.892", "W -0.006 2.242 -3.892", "W 0.006 -2.242 3.892", "W -0.006 -2.242 -3.892"]}, "run_times": ["r²SCAN relaxation of the perfect crystal, in the DFT code (1 atoms): 11 s on 8 vCPUs (AMD EPYC).", "a search of a boundary's structures on the learned potential PET-MAD (28 atoms): 39 s on 16 vCPUs (Intel Xeon).", "r²SCAN relaxation of a fault, with single points of it and of the perfect crystal, in the DFT code (28 atoms): 978 s on 16 vCPUs (AMD EPYC).", "a search of a guest's sites and forms on the learned potential PET-MAD (168 atoms): 38 s on 16 vCPUs (Intel Xeon).", "r²SCAN runs of the wide cell without a guest, in the DFT code, 2 runs (168 atoms): 322 to 742 s each on 16 vCPUs (AMD EPYC, AMD EPYC 9755).", "r²SCAN relaxation and single point of a guest at one site, in the DFT code, 5 runs (168 atoms): 1,500 to 3,874 s each on 32 vCPUs (AMD EPYC, AMD EPYC 9755).", "PBEsol search for the perfect crystal's volume, in the DFT code (1 atoms): 5 s on 8 vCPUs (AMD EPYC).", "PBEsol single points on r²SCAN's structures, in the DFT code, 3 runs (168 atoms): 916 to 1,796 s each on 16 vCPUs (AMD EPYC, AMD EPYC 9755).", "RPBE search for the perfect crystal's volume, in the DFT code (1 atoms): 5 s on 8 vCPUs (AMD EPYC).", "RPBE single points on r²SCAN's structures, in the DFT code, 3 runs (168 atoms): 1,291 to 1,528 s each on 16 vCPUs (AMD EPYC, Intel Xeon, Intel Xeon 6975P-C)."]}